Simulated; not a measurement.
{"material": "Pm-3m KNiF₃(100) on I4mm BaSrTi₂O₆(110) [perovskite (100)]", "family": "junctions of semiconductors and insulators", "design": {"substrate": "BaSrTi2O6", "film": "KNiF3", "fit": 1}, "method": "One abrupt interface between two stoichiometric slabs in vacuum, at 0 K, with the film strained to the substrate. Indices are on the axes of each space group's standard setting. Each crystal was relaxed beforehand in r²SCAN+rVV10 in VASP. The learned potential PET-MAD ranked its faces and endings, and with D3 chose the arrangement, and but for magnetic metals and some other magnets set the film's thinning and inner displacements and each slab's far face, which DFT holds as they are. r²SCAN+rVV10 in our DFT code (PAW, 480 eV, dipole correction) relaxed up to 6 Å on each side of the interface, and the same atoms of each slab alone, for up to three pairs of endings. The values are those of the pair with the highest work of separation less the cost of its two cuts, which is the potential's less what the bare slabs gain in DFT. Band edges are those of the unstrained bulk crystals in HSE06, plus any spin–orbit shift from r²SCAN in VASP, lined up by the atoms' potentials in each slab's middle, and followed to the interface along any field there.", "check_against_measurements": {"summary": "The valence offsets were compared with published measurements on 103 pairs, whatever face was measured, and the conduction offsets on 40, many of them derived from measured gaps. They were 0.91 and 0.93 eV off (root mean square). Half of the valence offsets were within 0.38 eV, but 19 missed by over 1 eV, and the worst by 3.9 eV. Sorted afterwards, those with a face that is said to be made neutral by a partly filled plane, or with a warning of a field, did no better than predicting no change, and those with a gap of over 6 eV were about 1.2 eV off. The work and the dipole are unchecked. About a fifth of the library was added after this comparison: most of its magnets, ordered alloys and semimetals, every crystal of over 24 atoms, and those with Pr, Nd or a noble gas.", "properties": {"valence offset": {"bar": "missed, with a mean error in a change of 0.92 eV, against a bar of 0.35 and 1.76 for predicting no change", "least_change_taken_as_resolved": "0.95 eV"}, "conduction offset": {"bar": "missed, with a mean error in a change of 0.70 eV, against a bar of 0.35 and 1.42 for predicting no change", "least_change_taken_as_resolved": "0.95 eV"}}}, "known_limit": "Our DFT code often warns that a k-mesh, which is shifted off Γ, lacks the crystal's symmetry. For 107 bulk crystals with that warning, the HSE06 gaps were within 0.1 eV of VASP's. Its effect on the slabs is untested.", "warnings": ["HSE06 can miss a magnet's gap by over 1 eV. It makes those of iron(III)'s and chromium(III)'s oxides too wide, and those of manganese(II)'s compounds too narrow.", "BaSrTi₂O₆ is a small ordered cell, which stands for a crystal whose mixed atoms are usually disordered. Its gap and band edges may differ from a random one's by a few tenths of an eV.", "Nothing tests how far the two crystals would react in time, or whether this interface could be grown. Other faces, endings or oxygen contents can give very different values."], "substrate": {"formula": "BaSrTi2O6", "space_group": "I4mm", "lattice_lengths_A": [5.577, 5.577, 7.928], "face": "(110)", "cells_in_the_ending": 1, "outer_planes_before_relaxing": "BaSrO₂, Ti₂O₄ at 2.0 Å", "on_the_relaxed_bare_face": "each element's outermost atom lies at a depth of 0.0 Å for Ba, 0.0 Å for O, 0.3 Å for Sr and 1.9 Å for Ti", "hse06_gap_eV": 3.31, "r2scan_rvv10_gap_without_spin_orbit_coupling_eV": 2.23, "spin_orbit_coupling_included": true, "bare_ionisation_energy_eV": 4.18, "bare_electron_affinity_eV": 0.87}, "film": {"formula": "KNiF3", "space_group": "Pm-3m", "lattice_lengths_A": [3.974, 3.974, 3.974], "face": "(100)", "cells_in_the_ending": 1, "outer_planes_before_relaxing": "Ni₂F₄, K₂F₂ at 2.0 Å", "on_the_relaxed_bare_face": "each element's outermost atom lies at a depth of 0.0 Å for F, 0.1 Å for Ni and 2.0 Å for K", "space_group_note": "The group is that without the spins. The cell was relaxed in a magnetic order of lower symmetry.", "note": "The lattice lengths are the unstrained crystal's, and the bare levels the strained film's.", "hse06_gap_eV": 6.24, "r2scan_rvv10_gap_without_spin_orbit_coupling_eV": 3.26, "spin_orbit_coupling_included": false, "bare_ionisation_energy_eV": 7.9, "bare_electron_affinity_eV": 1.65}, "fit": "1 cell of KNiF₃(100) on 1 of BaSrTi₂O₆(110), with [01-1] along [1-11], in 31.3 Å² and 100 atoms; the film is strained by −0.2% and −0.8% in the plane and +0.5% along its normal", "values": {"valence_offset_eV": -1.94, "conduction_offset_eV": 1.0, "work_of_separation_J_per_m2": 2.23, "shortest_distance_across_A": 1.96, "interface_dipole_eV": 1.78, "alignment": "straddling (type I), with the lower conduction edge in BaSrTi₂O₆ and the higher valence edge in BaSrTi₂O₆"}, "standard_errors": {}, "definitions": {"valence_offset_eV": "The film's valence edge less the substrate's.", "conduction_offset_eV": "The film's conduction edge less the substrate's.", "work_of_separation_J_per_m2": "The energy to part the interface into two relaxed slabs, with the film still strained.", "shortest_distance_across_A": "The shortest distance between an atom of the substrate and one of the film.", "interface_dipole_eV": "How far joining raises the film's levels against the substrate's, from where a common vacuum level puts them."}, "search": ["the learned potential PET-MAD, with D3's dispersion, relaxed 32 placings of 4 pairs of endings, and has a work of separation of 1.98 J/m² for this one", "BaSrTi₂O₆ ends, before relaxing and in one cell of its face, in BaSrO₂, Ti₂O₄ at 2.0 Å", "KNiF₃ ends, before relaxing and in one cell of its face, in Ni₂F₄, K₂F₂ at 2.0 Å", "BaSrTi₂O₆'s indices are on its ordered cell's axes, and its (110) is the (100) face of its parent perovskite", "the potential has no spin, and was given Mg in place of Ni"], "other_endings": ["in the same DFT with BaSrTi₂O₆ ending in Ti₂O₄, BaSrO₂ at 2.0 Å, which ranks 0.43 J/m² behind: valence offset −0.42 eV, conduction offset +2.52 eV, dipole +0.16 eV and work of separation 1.79 J/m², with a bare ionisation energy of 7.32 eV for BaSrTi₂O₆ and Ni–O nearest across (its joined cell's furthest atom, of F, moved 0.17 Å)", "in the same DFT with BaSrTi₂O₆ ending in Ti₂O₄, BaSrO₂ at 2.0 Å and KNiF₃ ending in K₂F₂, Ni₂F₄ at 2.0 Å, which ranks 0.58 J/m² behind: valence offset −1.34 eV, conduction offset +1.59 eV, dipole −2.33 eV and work of separation 1.64 J/m², with a bare ionisation energy of 7.32 eV for BaSrTi₂O₆, a bare ionisation energy of 6.34 eV for KNiF₃ and F–Ti nearest across (its joined cell's furthest atom, of Ti, moved 0.11 Å)"], "bonding": "shortest distance across 1.96 Å (Ni–O, the film's atom first); contacts within 1.17 times their covalent radii and 0.7 Å of both atoms' shortest: Ni–O 6.4 per nm² at 1.96 Å, F–Ba 12.8 per nm² at 2.83–2.85 Å, F–Sr 12.8 per nm² at 2.84–2.90 Å", "magnetism": ["bulk KNiF₃ is antiferromagnetic, with 1.7 µB on Ni, which came lowest from 4 collinear starts in VASP's r²SCAN before it was relaxed, by 38 meV for each magnetic atom; longer and non-collinear orders weren't tried, and the real crystal's may differ", "in our DFT code's spheres, which differ from VASP's, its magnetic atoms nearest the interface have 1.6 µB on Ni, against 1.7 µB on Ni at the bare face; inside the slab they have 1.7 µB on Ni", "KNiF₃'s cells are counted as magnetic ones, and its slab's moments needn't cancel", "with spins started as in the bulk, the joined cell has 0.0 µB, and its parts 0.0"], "moments_of_the_structures_atoms_bohr_magnetons": [-0.0, -0.0, -0.0, -0.0, 0.0, 0.0, 0.0, 0.0, -0.0, 0.0, -0.0, -0.0, 0.0, -0.0, -0.0, 0.0, 0.0, 0.0, 0.0, -0.0, -0.0, 0.0, -0.0, -0.0, 0.0, -0.0, 0.0, 0.0, -0.0, 0.0, -0.0, -0.0, 0.0, 0.0, -0.0, 0.0, -0.0, 0.0, 0.0, -0.0, 0.0, 0.01, -0.01, -0.0, 0.0, -0.0, -0.0, 0.0, -0.05, 0.05, 0.0, 0.04, 0.0, -0.04, 1.67, -0.0, -0.0, -1.67, 0.0, 0.0, -0.0, 0.0, -0.0, -0.0, 1.67, -0.0, 0.0, -1.67, -0.0, -0.0, -0.0, 0.0, -0.0, -0.0, 1.67, -0.0, 0.0, -1.67, 0.0, -0.0, -0.0, -0.0, 0.0, 0.0, 1.67, -0.0, 0.0, -1.67, 0.0, -0.0, 0.0, -0.01, 0.0, 0.01, 1.64, 0.0, -0.0, -1.64, -0.0, 0.0], "structure": {"cell_A": [[5.592, 0.0, 0.0], [-0.029, 5.591, 0.0], [0.0, 0.0, 51.2]], "symbols": "O Ti Ti O O O Ba Sr O O O Ti Ti O O O Ba Sr O O O Ti Ti O O O Ba Sr O O O Ti Ti O O O Ba Sr O O O Ti Ti O O O Ba Sr O O K F K F Ni F F Ni F F K F K F Ni F F Ni F F K F K F Ni F F Ni F F K F K F Ni F F Ni F F K F K F Ni F F Ni F F", "substrate_atoms": 50, "positions_from_the_learned_potential_A": [[1.27, 4.21, 6.79], [2.86, 0.03, 6.91], [0.06, 2.83, 6.91], [4.03, 4.24, 6.81], [1.28, 1.48, 6.8], [4.05, 1.43, 6.8], [5.58, 0.03, 8.71], [2.8, 2.83, 8.63], [5.5, 2.84, 8.77], [2.73, 0.04, 8.77], [4.1, 1.44, 10.73], [0.03, 2.81, 10.76], [2.85, 0.02, 10.76], [1.3, 1.45, 10.75], [4.09, 4.26, 10.74], [1.29, 4.23, 10.75], [2.76, 2.82, 12.71], [5.58, 0.01, 12.71], [2.74, 0.05, 12.71], [5.53, 2.85, 12.71], [1.32, 4.25, 14.67], [2.77, 5.59, 14.68], [-0.01, 2.79, 14.68], [4.11, 4.25, 14.68], [1.33, 1.46, 14.68], [4.13, 1.45, 14.68], [5.57, 0.02, 16.65], [2.77, 2.8, 16.65], [5.52, 2.84, 16.65], [2.75, 0.06, 16.65], [4.13, 1.45, 18.62], [-0.01, 2.79, 18.62], [2.77, 5.59, 18.62], [1.33, 1.46, 18.62], [4.11, 4.25, 18.62], [1.32, 4.25, 18.63], [2.76, 2.82, 20.58], [5.59, 0.02, 20.58], [2.74, 0.05, 20.57], [5.53, 2.85, 20.57], [1.33, 4.23, 22.56], [2.8, 0.01, 22.58], [-0.01, 2.81, 22.58], [4.12, 4.25, 22.56], [1.33, 1.45, 22.56], [4.13, 1.44, 22.56], [5.57, 0.03, 24.5], [2.77, 2.82, 24.41], [5.52, 2.84, 24.49], [2.75, 0.05, 24.49], [2.74, 2.84, 44.33], [2.75, 0.04, 44.41], [5.56, 0.04, 44.33], [5.54, 2.83, 44.41], [2.76, 0.04, 42.43], [1.34, 4.23, 42.41], [4.13, 4.23, 42.41], [5.54, 2.84, 42.43], [4.15, 1.44, 42.41], [1.35, 1.44, 42.41], [5.55, 0.04, 40.42], [5.54, 2.84, 40.44], [2.74, 2.84, 40.42], [2.76, 0.04, 40.44], [5.54, 2.83, 38.45], [4.15, 1.44, 38.45], [1.35, 1.44, 38.45], [2.76, 0.04, 38.45], [1.34, 4.23, 38.45], [4.13, 4.23, 38.45], [2.74, 2.83, 36.46], [2.76, 0.04, 36.46], [5.55, 0.04, 36.46], [5.54, 2.83, 36.46], [2.76, 0.04, 34.46], [1.34, 4.23, 34.46], [4.13, 4.23, 34.46], [5.54, 2.83, 34.46], [4.15, 1.44, 34.46], [1.35, 1.44, 34.46], [5.55, 0.04, 32.46], [5.54, 2.83, 32.46], [2.74, 2.83, 32.46], [2.76, 0.04, 32.46], [5.54, 2.83, 30.49], [4.15, 1.44, 30.47], [1.35, 1.43, 30.47], [2.76, 0.04, 30.49], [1.33, 4.23, 30.47], [4.13, 4.23, 30.47], [2.74, 2.83, 28.54], [2.76, 0.04, 28.49], [5.55, 0.04, 28.55], [5.54, 2.84, 28.49], [2.76, 0.04, 26.5], [1.35, 4.22, 26.52], [4.1, 4.2, 26.52], [5.54, 2.83, 26.5], [4.13, 1.45, 26.53], [1.38, 1.46, 26.52]], "relaxed_positions_A": [[1.27, 4.21, 6.79], [2.86, 0.03, 6.91], [0.06, 2.83, 6.91], [4.03, 4.24, 6.81], [1.28, 1.48, 6.8], [4.05, 1.43, 6.8], [5.58, 0.03, 8.71], [2.8, 2.83, 8.63], [5.5, 2.84, 8.77], [2.73, 0.04, 8.77], [4.1, 1.44, 10.73], [0.03, 2.81, 10.76], [2.85, 0.02, 10.76], [1.3, 1.45, 10.75], [4.09, 4.26, 10.74], [1.29, 4.23, 10.75], [2.76, 2.82, 12.71], [5.58, 0.01, 12.71], [2.74, 0.05, 12.71], [5.53, 2.85, 12.71], [1.32, 4.25, 14.67], [2.77, 5.59, 14.68], [-0.01, 2.79, 14.68], [4.11, 4.25, 14.68], [1.33, 1.46, 14.68], [4.13, 1.45, 14.68], [5.57, 0.02, 16.65], [2.77, 2.8, 16.65], [5.52, 2.84, 16.65], [2.75, 0.06, 16.65], [4.13, 1.45, 18.62], [-0.01, 2.79, 18.62], [2.77, 5.59, 18.62], [1.33, 1.46, 18.62], [4.11, 4.25, 18.62], [1.32, 4.25, 18.63], [2.76, 2.82, 20.58], [5.58, 0.01, 20.57], [2.74, 0.05, 20.59], [5.53, 2.85, 20.59], [1.32, 4.24, 22.56], [2.8, 0.01, 22.58], [-0.01, 2.81, 22.58], [4.12, 4.25, 22.56], [1.33, 1.45, 22.56], [4.13, 1.44, 22.56], [5.56, 0.03, 24.51], [2.76, 2.82, 24.41], [5.52, 2.84, 24.5], [2.75, 0.05, 24.5], [2.74, 2.84, 44.34], [2.75, 0.04, 44.42], [5.55, 0.04, 44.34], [5.54, 2.83, 44.42], [2.76, 0.04, 42.45], [1.34, 4.23, 42.43], [4.13, 4.23, 42.43], [5.54, 2.84, 42.45], [4.15, 1.44, 42.43], [1.35, 1.44, 42.43], [5.55, 0.04, 40.44], [5.54, 2.84, 40.45], [2.74, 2.84, 40.44], [2.75, 0.04, 40.45], [5.54, 2.83, 38.47], [4.15, 1.44, 38.47], [1.35, 1.44, 38.47], [2.76, 0.04, 38.47], [1.34, 4.23, 38.47], [4.13, 4.23, 38.47], [2.74, 2.83, 36.47], [2.76, 0.04, 36.47], [5.55, 0.04, 36.47], [5.54, 2.83, 36.47], [2.76, 0.04, 34.48], [1.34, 4.23, 34.48], [4.13, 4.23, 34.48], [5.54, 2.83, 34.48], [4.15, 1.44, 34.48], [1.35, 1.44, 34.48], [5.55, 0.04, 32.48], [5.54, 2.83, 32.48], [2.74, 2.83, 32.48], [2.76, 0.04, 32.48], [5.54, 2.83, 30.48], [4.15, 1.44, 30.49], [1.35, 1.44, 30.49], [2.76, 0.04, 30.48], [1.34, 4.23, 30.49], [4.13, 4.23, 30.49], [2.74, 2.83, 28.53], [2.76, 0.04, 28.48], [5.55, 0.04, 28.53], [5.54, 2.84, 28.48], [2.76, 0.04, 26.46], [1.35, 4.21, 26.52], [4.09, 4.19, 26.51], [5.54, 2.83, 26.46], [4.13, 1.45, 26.53], [1.39, 1.48, 26.52]], "largest_force_eV_per_A": 0.053}, "run_times": ["structure search with the learned potential PET-MAD and D3 (100 atoms): 224 s on 16 vCPUs (AMD EPYC).", "r²SCAN+rVV10 potentials and edges of a bulk crystal in our DFT code, 2 runs (10 atoms): 10 to 12 s each on 16 vCPUs (AMD EPYC, Intel Xeon).", "HSE06 band edges of a bulk crystal in our DFT code, 2 runs (10 atoms): 11 to 20 s each on 16 vCPUs (AMD EPYC).", "r²SCAN+rVV10 relaxation of a slab in our DFT code, 7 runs (50 to 100 atoms): 77 to 1,193 s each on 16 vCPUs (Intel Xeon).", "r²SCAN+rVV10 single point of a slab in our DFT code, 7 runs (50 to 100 atoms): 19 to 368 s each on 16 vCPUs (AMD EPYC, Intel Xeon)."]}